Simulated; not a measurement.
{"formula": "Y2(SeO3)3", "space_group": "P-1", "property": "effective masses", "method": {"name": "r²SCAN without spin–orbit coupling or phonons, as the bare bands' conductivity masses, averaged over each edge's carriers at 300 K", "program": "The DFT code and BoltzTraP2 26.3.1", "known_error": "We have no test on bands as narrow as its holes', whose masses depend strongly on the functional, and whose real carriers often hop as small polarons, while in our tests the electrons' masses of 12 semiconductors were 8% off HSE06's."}, "notes": ["A carrier's mass is the harmonic mean over directions.", "The distance to the next band is the least at one k-point, among the states within 0.1 eV of the edge.", "Coordinates of k are in the reciprocal axes of the conventional cell.", "The remaining notes are on the crystal's structure and ground state.", "The gap in r²SCAN is typically 20 to 30% too narrow, by our tests."], "caution": "The crystal's structure or ground state is in some doubt; see the notes after the results.", "structure": {"cell": {"a": 7.026, "b": 8.078, "c": 8.993, "alpha": 71.35, "beta": 70, "gamma": 66.05}, "sites": [["Y", "2i", 0.1656, 0.2721, 0.4102], ["Y", "2i", 0.2408, 0.7372, 0.798], ["Se", "2i", 0.0739, 0.2245, 0.8014], ["Se", "2i", 0.3529, 0.2501, 0.0345], ["Se", "2i", 0.3876, 0.7605, 0.4129], ["O", "2i", 0.0167, 0.5945, 0.3495], ["O", "2i", 0.0941, 0.2874, 0.15], ["O", "2i", 0.1395, 0.0585, 0.6946], ["O", "2i", 0.1474, 0.7931, 0.0534], ["O", "2i", 0.1575, 0.7496, 0.5605], ["O", "2i", 0.33, 0.4354, 0.8826], ["O", "2i", 0.3433, 0.9867, 0.3459], ["O", "2i", 0.4335, 0.3058, 0.1662], ["O", "2i", 0.4664, 0.2926, 0.448]], "relaxed_in": "r²SCAN", "starting_structure": "a guess, made by putting other elements into another crystal's structure, and relaxing or resizing it with learned potentials"}, "values": {"electron_mass_mₑ": 2.1, "electron_masses_by_direction_mₑ": {"at 29° from the normal to the bc plane": 1.4, "at 23° from the normal to the ac plane": 2.0, "at 9° from [011]": 4.9}, "electron_density_of_states_mass_mₑ": 2.4, "effective_density_of_conduction_states_at_300_K_per_cm3": 9.3e+19, "conduction_bottom_at": "zone-boundary point k = (0, 0, 0.5)", "distance_to_the_next_conduction_band_eV": 0.18, "hole_mass_mₑ": 4.0, "hole_masses_by_direction_mₑ": {"at 19° from the normal to the ac plane": 2.1, "at 16° from a": 5.7, "at 12° from the normal to the ab plane": 9.5}, "hole_density_of_states_mass_mₑ": 5.3, "effective_density_of_valence_states_at_300_K_per_cm3": 3.1e+20, "valence_top_at": "near k = (0.14, 0.1, −0.28)", "distance_to_the_next_valence_band_eV": 0.05}, "ground_state": {"method": "r²SCAN", "program": "dft", "energy_above_hull_meV_per_atom": 0, "magnetic_order": "none"}, "notes_on_the_results": {"notes": ["The remaining notes are on the crystal's structure and ground state.", "Learned potentials relaxed some other structures of this formula and put them higher, and DFT didn't calculate them, so one may still be lower."]}, "run_times": {"this_property": ["r²SCAN single point with band energies, 6 runs (28 atoms, 24 k-points): from 7 s (bands at 1 k-point) to 46 s (bands at 291 k-points) on 16 vCPUs (AMD EPYC), summing to 3.2 min.", "BoltzTraP2, band interpolation and Boltzmann transport (28 atoms, 9 bands, 602 irreducible k-points): 12 s on 4 vCPUs (AMD EPYC).", "Together these used 52 vCPU-minutes."]}}